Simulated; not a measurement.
{"material": "Fd-3m YNi₂(110) on F-43m AlAs(110)", "family": "metals on semiconductors and insulators", "design": {"substrate": "AlAs", "film": "YNi2", "fit": 1}, "method": "One abrupt interface between two stoichiometric slabs in vacuum, at 0 K, with the film strained to the substrate. Indices are on the axes of each space group's standard setting. Each crystal was relaxed beforehand in r²SCAN+rVV10 in VASP. The learned potential PET-MAD ranked its faces and endings, and with D3 chose the arrangement, and but for magnetic metals and some other magnets set the film's thinning and inner displacements and each slab's far face, which DFT holds as they are. r²SCAN+rVV10 in our DFT code (PAW, 480 eV, dipole correction) relaxed up to 6 Å on each side of the interface, and the same atoms of each slab alone, for up to three pairs of endings. The values are those of the pair with the highest work of separation less the cost of its two cuts, which is the potential's less what the bare slabs gain in DFT. Band edges are those of the unstrained bulk crystals in HSE06, plus any spin–orbit shift from r²SCAN in VASP, lined up by the atoms' potentials in each slab's middle, and followed to the interface along any field there.", "check_against_measurements": {"summary": "The barriers were compared with published measurements on 249 pairs, whatever face was measured and with a pair's two barriers related by its measured gap, and were 0.45 eV off for electrons and 0.53 for holes (root mean square), with the largest misses on wide gaps. Their differences between two substrates under one metal beat predicting none, though for electrons only narrowly without the gaps of over 5 eV, but those between two metals on one substrate didn't: they were 0.44 eV off against 0.38, though 70% of those measured at 0.2 eV or more had the right sign. The works were compared with those of 62 pairs, mostly from liquid drops on ceramics or glass and then raised by 28% (the median by which the solid metals' calculated surface energies exceed their liquids' measured surface tensions), and were 0.76 J/m² too high on average, most of all on nitrides, SiC and diamond, and their differences were worse than predicting none (1.04 against 0.54 J/m²). The dipole is unchecked. Where two metals' barriers were calculated to differ by 0.65 eV or more, the measured difference was typically a third of that, so a ranking of metals is the calculation's, and may not hold in real contacts. The 25 electron barriers that were calculated at 0.6 eV or less, with 1.5 eV or more for holes, were 0.5 eV too low on average. About a fifth of the library was added after this comparison: most of its magnets, ordered alloys and semimetals, every crystal of over 24 atoms, and those with Pr, Nd or a noble gas. Eleven electron barriers with those metals, seven of them Cr's, were then 0.77 eV off, or 0.43 without Cr on BN, which was 2.2 eV too low. Three more were stopped unfinished.", "properties": {"electron barrier": {"bar": "missed, with an error in a change of substrate of 0.63 eV, against a bar of 0.40 and 1.31 for predicting no change", "least_change_taken_as_resolved": "0.65 eV"}, "hole barrier": {"bar": "missed, with an error in a change of substrate of 0.80 eV, against a bar of 0.40 and 1.71 for predicting no change", "least_change_taken_as_resolved": "0.8 eV"}}, "failed": {"a barrier's change between two metals on one substrate": "an error of 0.44 eV, against a bar of 0.40 and 0.38 for predicting no change", "work of separation": "an error in a change of 1.04 J/m², against a bar of 0.45 and 0.54 for predicting no change"}}, "known_limit": "Against measurements of liquid metals on crystals with a gap, this method's works of separation did worse than predicting no change. They are those of ideal, clean faces, and can be many times the measured ones, above all on diamond, SiC and nitrides. Our DFT code often warns that a k-mesh, which is shifted off Γ, lacks the crystal's symmetry. For 107 bulk crystals with that warning, the HSE06 gaps were within 0.1 eV of VASP's. Its effect on the slabs is untested.", "warnings": ["Nothing tests how far the two crystals would react in time, or whether this interface could be grown. Other faces, endings or oxygen contents can give very different values."], "caution": "Some of these results are doubtful; see the notes after them.", "substrate": {"formula": "AlAs", "space_group": "F-43m", "lattice_lengths_A": [5.667, 5.667, 5.667], "face": "(110)", "cells_in_the_ending": 1, "outer_planes_before_relaxing": "AlAs, AlAs at 2.0 Å", "on_the_relaxed_bare_face": "each element's outermost atom lies at a depth of 0.0 Å for As and 0.7 Å for Al", "hse06_gap_eV": 1.98, "r2scan_rvv10_gap_without_spin_orbit_coupling_eV": 1.76, "spin_orbit_coupling_included": true, "bare_ionisation_energy_eV": 5.74, "bare_electron_affinity_eV": 3.76}, "film": {"formula": "YNi2", "space_group": "Fd-3m", "lattice_lengths_A": [7.101, 7.101, 7.101], "face": "(110)", "cells_in_the_ending": 1, "outer_planes_before_relaxing": "Ni₂, Y₂Ni₂ at 1.3 Å, Ni₂ at 2.5 Å", "on_the_relaxed_bare_face": "each element's outermost atom lies at a depth of 0.0 Å for Ni and 0.8 Å for Y", "note": "The lattice lengths are the unstrained crystal's, and the bare levels the strained film's.", "bare_work_function_eV": 4.12}, "fit": "2 cells of YNi₂(110) on 3 of AlAs(110), with [001] along [1-1-2], in 68.1 Å² and 114 atoms; the film is strained by −2.2% and −2.2% in the plane and +2.1% along its normal", "values": {"electron_barrier_eV": 1.07, "hole_barrier_eV": 0.91, "work_of_separation_J_per_m2": 2.46, "shortest_distance_across_A": 2.17, "interface_dipole_eV": -0.71}, "standard_errors": {}, "definitions": {"electron_barrier_eV": "The substrate's conduction edge less the Fermi level.", "hole_barrier_eV": "The Fermi level less the substrate's valence edge.", "work_of_separation_J_per_m2": "The energy to part the interface into two relaxed slabs, with the film still strained.", "shortest_distance_across_A": "The shortest distance between an atom of the substrate and one of the film.", "interface_dipole_eV": "How far joining raises the film's levels against the substrate's, from where a common vacuum level puts them."}, "search": ["the learned potential PET-MAD, with D3's dispersion, relaxed 32 placings of 3 pairs of endings, and has a work of separation of 2.58 J/m² for this one", "AlAs ends, before relaxing and in one cell of its face, in AlAs, AlAs at 2.0 Å", "YNi₂ ends, before relaxing and in one cell of its face, in Ni₂, Y₂Ni₂ at 1.3 Å, Ni₂ at 2.5 Å"], "other_endings": ["in the same DFT with YNi₂ ending in Ni, Y₂Ni₂ at 1.3 Å, Ni₂ at 2.5 Å (the cut goes through a plane of Ni₂, and leaves it partly filled, with Ni), which ranks 0.23 J/m² behind: electron barrier 0.99 eV, hole barrier 0.99 eV, dipole −0.98 eV and work of separation 2.20 J/m², with a bare work function of 3.77 eV for YNi₂ and Ni–Al nearest across (its joined cell's furthest atom, of Y, moved 2.50 Å; less sure, for a rearranged joined cell and the start of a reaction or of mixing)", "in the same DFT with YNi₂ ending in Y₂Ni₂, Ni₂ at 1.3 Å, Y₂Ni₂ at 2.5 Å, which ranks 0.72 J/m² behind: electron barrier 0.99 eV, hole barrier 0.99 eV, dipole −1.57 eV and work of separation 1.76 J/m², with a bare work function of 3.17 eV for YNi₂ and Ni–Al nearest across (its joined cell's furthest atom, of Al, moved 0.46 Å)"], "bonding": "shortest distance across 2.17 Å (Ni–As, the film's atom first); contacts within 1.17 times their covalent radii and 0.7 Å of both atoms' shortest: Ni–As 7.3 per nm² at 2.17–2.80 Å, Ni–Al 16.1 per nm² at 2.43–2.74 Å, Y–As 4.4 per nm² at 2.82–3.07 Å, Y–Al 5.9 per nm² at 2.92–3.05 Å", "structure": {"cell_A": [[4.007, 5.667, 0.0], [-8.015, 5.667, 0.0], [0.0, 0.0, 43.2]], "symbols": "Al As Al As Al As Al As Al As Al As Al As Al As Al As Al As Al As Al As Al As Al As Al As Al As Al As Al As Al As Al As Al As Al As Al As Al As Al As Al As Al As Y Y Ni Ni Ni Ni Y Y Ni Ni Ni Ni Y Y Ni Ni Ni Ni Y Y Ni Ni Ni Ni Y Y Ni Ni Ni Ni Y Y Ni Ni Ni Ni Y Y Ni Ni Ni Ni Y Y Ni Ni Ni Ni Y Y Ni Ni Ni Ni Y Y Ni Ni Ni Ni", "substrate_atoms": 54, "positions_from_the_learned_potential_A": [[-4.01, 5.24, 7.62], [-2.01, 9.75, 6.94], [-2.0, 8.52, 9.06], [-4.01, 7.09, 9.17], [-4.01, 5.65, 11.17], [-2.0, 9.89, 11.13], [-2.0, 8.5, 13.16], [-4.01, 7.08, 13.16], [-4.01, 5.67, 15.16], [-6.01, 4.25, 15.16], [-2.0, 8.5, 17.16], [-4.01, 7.08, 17.16], [-4.0, 5.71, 19.2], [-5.98, 4.28, 19.17], [-2.0, 8.69, 21.26], [-3.87, 7.07, 21.25], [-3.78, 6.34, 23.67], [-5.98, 4.72, 23.33], [-4.01, 10.91, 7.62], [2.0, 4.08, 6.94], [2.0, 2.85, 9.06], [-0.0, 1.43, 9.17], [-4.01, 11.32, 11.17], [2.0, 4.22, 11.13], [2.0, 2.83, 13.16], [0.0, 1.42, 13.16], [0.0, 0.0, 15.16], [2.0, 4.25, 15.16], [2.0, 2.83, 17.16], [0.0, 1.42, 17.16], [-4.0, 11.27, 19.1], [1.99, 4.23, 19.24], [-5.93, 8.4, 21.22], [-0.0, 1.39, 21.03], [-0.54, 0.83, 23.34], [-5.33, 9.08, 23.61], [-0.0, 5.24, 7.62], [-2.01, 4.08, 6.94], [-2.0, 2.85, 9.06], [-0.0, 7.09, 9.17], [0.0, 5.65, 11.17], [-2.0, 4.22, 11.13], [-2.0, 2.83, 13.16], [-0.0, 7.08, 13.16], [-0.0, 5.67, 15.16], [-2.0, 4.25, 15.16], [-2.0, 2.83, 17.16], [0.0, 7.08, 17.16], [-0.03, 5.64, 19.14], [-2.04, 4.28, 19.1], [-2.08, 2.64, 20.85], [-0.13, 7.03, 21.1], [0.23, 3.59, 24.04], [-2.13, 3.16, 23.2], [-0.67, 2.33, 36.26], [0.05, 7.6, 36.26], [-2.32, 6.39, 35.82], [-0.32, 4.97, 35.82], [-2.38, 4.17, 34.89], [1.75, 5.77, 34.89], [-0.79, 6.43, 33.51], [0.16, 3.52, 33.51], [-2.32, 2.14, 33.62], [-4.32, 3.56, 33.62], [1.7, 5.69, 32.27], [-2.33, 4.25, 32.27], [-0.81, 2.15, 31.01], [0.17, 7.79, 31.01], [-2.32, 6.39, 31.01], [-0.32, 4.97, 31.01], [-2.3, 4.31, 29.78], [1.67, 5.68, 29.76], [-0.65, 6.67, 28.09], [0.15, 3.54, 28.44], [-2.28, 2.18, 28.57], [-4.31, 3.63, 28.55], [1.76, 5.58, 27.27], [-2.26, 4.37, 27.33], [-1.44, 2.12, 25.94], [-0.37, 6.83, 23.91], [-2.35, 6.53, 25.98], [-0.24, 4.98, 26.04], [-2.13, 4.71, 24.71], [1.78, 5.34, 24.73], [-4.68, 5.17, 36.26], [-3.96, 10.44, 36.26], [1.69, 3.55, 35.82], [-4.32, 7.8, 35.82], [-6.39, 7.0, 34.89], [-2.25, 8.61, 34.89], [-4.8, 9.26, 33.51], [-3.85, 6.35, 33.51], [-6.33, 4.97, 33.62], [-0.32, 0.72, 33.62], [-2.31, 8.53, 32.27], [-6.34, 7.08, 32.27], [-4.81, 4.99, 31.01], [-3.83, 10.62, 31.01], [1.69, 3.55, 31.01], [-4.32, 7.8, 31.01], [-6.33, 7.09, 29.75], [-2.32, 8.49, 29.75], [-4.83, 9.21, 28.45], [-3.84, 6.36, 28.38], [-6.34, 4.96, 28.5], [-0.31, 0.7, 28.5], [-2.44, 8.58, 27.23], [-6.37, 6.96, 27.21], [-4.57, 4.41, 25.85], [-3.81, 10.56, 25.78], [1.58, 3.38, 26.09], [-4.45, 7.65, 25.81], [-6.56, 7.09, 24.66], [-2.5, 8.46, 24.61]], "relaxed_positions_A": [[-4.01, 5.24, 7.62], [-2.01, 9.75, 6.94], [-2.0, 8.52, 9.06], [-4.01, 7.09, 9.17], [-4.01, 5.65, 11.17], [-2.0, 9.89, 11.13], [-2.0, 8.5, 13.16], [-4.01, 7.08, 13.16], [-4.01, 5.67, 15.16], [-6.01, 4.25, 15.16], [-2.0, 8.5, 17.16], [-4.01, 7.08, 17.16], [-4.0, 5.7, 19.19], [-5.99, 4.28, 19.16], [-2.0, 8.68, 21.25], [-3.89, 7.07, 21.24], [-3.78, 6.34, 23.66], [-5.92, 4.63, 23.3], [-4.01, 10.91, 7.62], [2.0, 4.08, 6.94], [2.0, 2.85, 9.06], [-0.0, 1.43, 9.17], [-4.01, 11.32, 11.17], [2.0, 4.22, 11.13], [2.0, 2.83, 13.16], [0.0, 1.42, 13.16], [0.0, 0.0, 15.16], [2.0, 4.25, 15.16], [2.0, 2.83, 17.16], [0.0, 1.42, 17.16], [-4.0, 11.28, 19.12], [1.99, 4.23, 19.22], [-5.92, 8.42, 21.21], [0.01, 1.4, 21.05], [-0.51, 0.83, 23.37], [-5.34, 9.16, 23.57], [-0.0, 5.24, 7.62], [-2.01, 4.08, 6.94], [-2.0, 2.85, 9.06], [-0.0, 7.09, 9.17], [0.0, 5.65, 11.17], [-2.0, 4.22, 11.13], [-2.0, 2.83, 13.16], [0.0, 7.08, 13.16], [0.0, 5.67, 15.16], [-2.0, 4.25, 15.16], [-2.0, 2.83, 17.16], [0.0, 7.08, 17.16], [-0.03, 5.65, 19.14], [-2.04, 4.28, 19.11], [-2.09, 2.65, 20.88], [-0.13, 7.03, 21.11], [0.24, 3.6, 24.08], [-2.13, 3.11, 23.26], [-0.68, 2.33, 36.3], [0.04, 7.6, 36.3], [-2.32, 6.39, 35.86], [-0.32, 4.97, 35.86], [-2.39, 4.17, 34.93], [1.75, 5.77, 34.93], [-0.79, 6.43, 33.55], [0.16, 3.52, 33.55], [-2.32, 2.14, 33.66], [-4.33, 3.56, 33.66], [1.7, 5.69, 32.31], [-2.33, 4.25, 32.31], [-0.81, 2.15, 31.05], [0.17, 7.79, 31.05], [-2.32, 6.39, 31.05], [-0.32, 4.97, 31.05], [-2.3, 4.31, 29.82], [1.67, 5.68, 29.79], [-0.64, 6.69, 28.1], [0.15, 3.55, 28.48], [-2.28, 2.19, 28.59], [-4.32, 3.64, 28.57], [1.75, 5.59, 27.29], [-2.25, 4.35, 27.35], [-1.42, 2.13, 25.98], [-0.4, 6.81, 23.91], [-2.37, 6.53, 26.0], [-0.26, 4.98, 26.07], [-2.14, 4.73, 24.7], [1.78, 5.35, 24.76], [-4.68, 5.17, 36.3], [-3.96, 10.44, 36.3], [1.68, 3.55, 35.86], [-4.33, 7.8, 35.86], [-6.39, 7.0, 34.93], [-2.26, 8.61, 34.93], [-4.8, 9.26, 33.55], [-3.85, 6.35, 33.55], [-6.33, 4.97, 33.66], [-0.32, 0.72, 33.66], [-2.31, 8.53, 32.31], [-6.34, 7.08, 32.31], [-4.82, 4.99, 31.05], [-3.84, 10.62, 31.05], [1.69, 3.55, 31.05], [-4.33, 7.8, 31.05], [-6.33, 7.09, 29.78], [-2.32, 8.5, 29.79], [-4.82, 9.22, 28.48], [-3.84, 6.36, 28.39], [-6.34, 4.96, 28.54], [-0.32, 0.71, 28.53], [-2.44, 8.58, 27.26], [-6.39, 6.97, 27.25], [-4.56, 4.43, 25.85], [-3.77, 10.58, 25.79], [1.58, 3.4, 26.15], [-4.44, 7.67, 25.81], [-6.56, 7.16, 24.74], [-2.48, 8.45, 24.65]], "largest_force_eV_per_A": 0.025}, "notes_on_the_results": {"warnings": ["The joined cell has rearranged, moving an atom of Al in AlAs by 2.3 Å and an atom of Y in YNi₂ by 2.3 Å, and another search could end elsewhere.", "The crystals have begun to react or mix, and the values include that. These atoms have lost at least half of their shortest bonds to their own crystal, and are bonded to the other: 1 Y of YNi₂ (from Ni to As)."]}, "run_times": ["structure search with the learned potential PET-MAD and D3 (114 atoms): 301 s on 16 vCPUs (AMD EPYC).", "r²SCAN+rVV10 potentials and edges of a bulk crystal in our DFT code (2 atoms): 4 s on 16 vCPUs (AMD EPYC).", "HSE06 band edges of a bulk crystal in our DFT code (2 atoms): 6 s on 16 vCPUs (AMD EPYC).", "r²SCAN+rVV10 relaxation of a slab in our DFT code, 7 runs (54 to 114 atoms): 16 to 483 s each on 16 vCPUs (AMD EPYC, Intel Xeon).", "r²SCAN+rVV10 single point of a slab in our DFT code, 7 runs (54 to 114 atoms): 54 to 884 s each on 16 vCPUs (AMD EPYC, Intel Xeon)."]}